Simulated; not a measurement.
{"formula": "SrSb2O6", "space_group": "P6_3/mcm", "property": "orbital make-up of the electronic states", "method": {"name": "r²SCAN, with Löwdin's projections of the states", "program": "our DFT code", "known_error": "In our tests on 61 crystals, our DFT code and VASP agreed within 0.05 eV on a centre and 1 point on a share nine times in ten, but another choice of orbitals often changes a share by 10 to 60% of itself, and typically moves a centre by 0.1 eV, or by 0.3 for an early metal's d and 0.7 for a metal's p."}, "notes": ["Our DFT code projects the states on free atoms' orbitals, made orthogonal by Löwdin's method, and our own script averages over energy, so counts and shares are approximate.", "A shell's centre is the mean energy of the middle 80% of its filled states, over all its element's atoms, and its marks are the means around their 10% and 90% points. Its count includes its share of the bonds, so a formally empty shell has one too.", "What a shell has below the lowest energy that is counted, as in the 2s bands of N, O and F, is left out, so its count can be short.", "Energies are from the valence-band top, and states are counted down to −12 eV, or −17 for Sb 5s. A shell may have gaps between its marks, so its centre is a mean and needn't be a level. Weight in a distant band can pull a mark far out, and the centre too.", "The shares of the highest filled and the lowest empty state are means over any states that are degenerate with them. Those within 0.3 eV can differ, since a flatter band nearby can outweigh that state.", "The empty d shell of Sr is projected on for the shares, and not for the counts.", "The d shell of Sr is wide enough to take in part of the neighbours' states, so its weight in the filled states can be too high.", "These states are calculated without spin–orbit coupling, which would split Sb 5p.", "The remaining notes are on the crystal's structure and ground state.", "The gap in r²SCAN is typically 20 to 30% too narrow, by our tests."], "caution": "Some of these results are doubtful; see the notes after them.", "values": {"filled_shells": {"Sb 5s": {"electrons_per_atom": 0.7, "centre_eV": -7.39, "lower_mark_eV": -8.6, "upper_mark_eV": -6.0}, "Sb 5p": {"electrons_per_atom": 1.1, "centre_eV": -3.99, "lower_mark_eV": -4.9, "upper_mark_eV": -2.5}, "O 2p": {"electrons_per_atom": 5.1, "centre_eV": -1.85, "lower_mark_eV": -5.1, "upper_mark_eV": -0.4}}, "shares_within_0.3_eV_of_the_valence_band_top_percent": {"O 2p": 98, "the rest": 2}, "shares_within_0.3_eV_of_the_conduction_band_bottom_percent": {"Sb 5s": 30, "O 2p": 24, "Sr 4d": 1, "the rest": 46}, "shares_of_the_highest_filled_state_percent": {"O 2p": 98, "the rest": 2}, "shares_of_the_lowest_empty_state_percent": {"Sb 5s": 28, "O 2p": 21, "the rest": 51}}, "structure": {"cell": {"a": 5.279, "c": 10.892}, "sites": [["Sr", "2a", 0, 0, 0.25], ["Sb", "4d", "1/3", "2/3", 0], ["O", "12k", 0.3763, 0, 0.1016]], "relaxed_in": "r²SCAN", "starting_structure": "a guess, made by putting other elements into another crystal's structure, and relaxing or resizing it with learned potentials"}, "ground_state": {"method": "r²SCAN", "program": "our DFT code", "energy_above_hull_meV_per_atom": 0, "magnetic_order": "none"}, "notes_on_the_results": {"notes": ["The rest of the states lies in shells that aren't named, such as most elements' outer s, or in no orbital, as between the atoms. At the conduction-band bottom it is so large that the named shells are a poor description. Most metals' empty p shells aren't projected on, so their neighbours' counts and shares take in part of that weight."]}, "run_times": {"this_property": ["Our DFT code, r²SCAN single point with density of states, 2 runs (18 atoms, 108 k-points, 720-point k-mesh for the density of states): 11 to 12 s each on 16 vCPUs (AMD EPYC).", "Of these, the runs added for the analysis of the shells (methods run: r²SCAN) used 3.2 vCPU-minutes.", "Of these, the runs added for the analysis of the band edges (methods run: r²SCAN) used 2.9 vCPU-minutes.", "A calculation may also rest on runs that weren't added for it."]}}